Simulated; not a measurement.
{"formula": "AlCrS3", "space_group": "Pnma", "property": "Bader charges", "method": {"name": "r²SCAN, with Bader's analysis of the density", "program": "our DFT code", "known_error": "In our tests on over 100 crystals, our DFT code's and VASP's mean charges of an element differed by 0.01 e in the median, and by about 0.3 e at most, in perchlorates, where our DFT code's match a calculation with all the electrons."}, "notes": ["Sites are numbered by element in the order of the structure's list, and are given only where an element's atoms differ by 0.05 e or more.", "A Bader charge is not an oxidation state: in a salt it's usually smaller, and in an alloy it also counts how the atoms share the space.", "Our own script averages the atoms' charges, and gives any maximum of the density on a bond between two like atoms of a non-metal or metalloid to those atoms.", "The remaining notes are on the crystal's structure and ground state.", "r²SCAN can choose the wrong magnetic order, or give one to a crystal that really has none."], "caution": "The crystal's structure or ground state is in some doubt; see the notes after the results.", "values": {"mean_charges_e": {"Al": 2.35, "Cr": 1.42, "S": -1.26}, "charges_of_unlike_sites_e": {"S1": -1.16, "S2": -1.39, "S3": -1.22}, "mean_basin_volumes_Å3": {"Al": 5.2, "Cr": 9.8, "S": 29.0}}, "structure": {"cell": {"a": 9.751, "b": 3.58, "c": 11.819}, "sites": [["Al", "4c", 0.2322, 0.25, 0.2046], ["Cr", "4c", 0.4045, 0.25, 0.8898], ["S", "4c", 0.2618, 0.25, 0.3917], ["S", "4c", 0.4045, 0.25, 0.6812], ["S", "4c", 0.4245, 0.25, 0.0962]], "relaxed_in": "r²SCAN", "starting_structure": "a guess, made by putting other elements into another crystal's structure, and relaxing or resizing it with learned potentials"}, "ground_state": {"method": "r²SCAN", "program": "our DFT code", "energy_above_hull_meV_per_atom": 0, "magnetic_order": "antiferromagnetic"}, "notes_on_the_results": {"notes": ["The remaining notes are on the crystal's structure and ground state.", "Without a U, the gap in r²SCAN of a compound with moments on an open d shell can be several times too narrow."]}, "run_times": {"this_property": ["Our DFT code, r²SCAN single point with Bader charges (20 atoms, 96 k-points, spin-polarised): 29 s on 16 vCPUs (AMD EPYC)."]}}